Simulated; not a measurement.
{"formula": "BaGePoO6", "space_group": "P-6c2", "property": "band gap", "method": {"name": "HSE06, without phonons or spin–orbit coupling, but for the values that name the coupling", "program": "dft", "known_error": "In our tests on 31 oxides and halides of Zn, Cd, Ga, In, Ge, Sn or Sb, HSE06's gap was nearly always narrower than the measured one, by 0.55 eV on average."}, "notes": ["The change that spin–orbit coupling makes to the gap is from HSE06 made self-consistent with it.", "The remaining notes are on the crystal's structure and ground state.", "Nearly all the compounds of Po from which the hull is built are copies of like elements' compounds, so a missing competing phase is likelier than usual."], "structure": {"cell": {"a": 5.258, "c": 11.653}, "sites": [["Ba", "2b", 0, 0, 0.25], ["Ge", "2c", "1/3", "2/3", 0], ["Po", "2e", "2/3", "1/3", 0], ["O", "12l", 0.0195, 0.3951, 0.0961]], "relaxed_in": "r²SCAN", "starting_structure": "a guess, made by putting other elements into another crystal's structure, with its cell estimated from like compounds, by learned potentials and a fit to DFT's volumes"}, "values": {"band_gap_eV": 3.0, "gap_type": "indirect", "valence_top_at": "K", "conduction_bottom_at": "Γ", "least_direct_gap_eV": 3.25, "least_direct_gap_at": "Γ", "band_gap_with_spin_orbit_eV": 3.02, "least_direct_gap_with_spin_orbit_eV": 3.28}, "ground_state": {"method": "r²SCAN", "program": "dft", "energy_above_hull_meV_per_atom": 42, "band_gap_eV": 2.03, "band_gap_with_spin_orbit_eV": 2.06, "magnetic_order": "none"}, "run_times": {"this_property": ["HSE06 single point with band energies, 2 runs (18 atoms): 21 s (32 k-points, bands at 1 k-point) and 27 s (50 k-points, bands at 5 k-points) on 16 vCPUs.", "HSE06+SOC single point with band energies (18 atoms, 32 k-points, bands at 1 k-point): 2.3 min on 32 vCPUs (AMD EPYC).", "Together these used 86 vCPU-minutes."]}}